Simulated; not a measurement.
{"title": "F dissolved in Ni₂Al₃, between its sites and at its vacancies", "series": ["F in intermetallic compounds, at vacancies", "F in intermetallic compounds, between the sites", "Light impurities in Ni₂Al₃, at Al vacancies", "Light impurities in Ni₂Al₃, at Ni vacancies", "Light impurities in Ni₂Al₃, between the sites"], "method": "Plane-wave PAW DFT in VASP 6.6.1, in a neutral periodic cell of the ideal crystal, of fixed size, with no spin–orbit coupling. The supercells have no spin, though PBEsol tested the guest's main structures for a moment. The learned potentials PET-MAD-S 1.6 and PET-OMAD-S 1.0 proposed structures and shaped the optimiser's steps, and give none of the values. r²SCAN relaxed them with quicker settings: a coarse 2×2×2 k-mesh, a smearing of 0.2 eV, a cutoff of 400 eV, and softer PAW datasets, some with fewer semicore shells. Those also gave the guest's force constants, by central differences with the host held still. Its final energies are single points at 500 eV, with the recommended or harder datasets, on a 5×5×5 mesh in the coarse mesh's density (Harris's energy), extrapolated from a smearing of 0.1 eV to none. For those each structure was given any symmetry that it had within 0.1 Å, and stretched to those datasets' lattice, which was relaxed at 800 eV. r²SCAN+rVV10, PBEsol and RPBE gave single points at those structures on the coarse mesh, stretched to each one's own lattice (for r²SCAN+rVV10 only to first order, by the pressure), and take r²SCAN's correction for the mesh and its force constants. Each relaxed its own gases and elements.", "search": "Each potential relaxed the guest from starts all over the crystal and within 2.8 Å of each vacancy, and shook the lowest forms. Forms with a neighbour of another element in the vacancy, and the guest at that neighbour's site, were also sought. r²SCAN screened the unlike low ones by single points, and relaxed the likeliest. A lower form can be missed, and the guest meets no other defect or guest. Twenty random cases were searched again, harder and from another seed but with the same potentials. They gave no lower interstitial, and one trap that was 0.04 eV lower. ", "definitions": "A solution energy is that of putting one guest atom in the crystal, in the lowest form found, and is positive where that costs energy. It's static unless it has the zero-point energies, of the guest and the gas alone. At a vacancy the guest may take the empty site or lie beside it, and the removed atom joins its own pure element (face-centred cubic Al; face-centred cubic Ni), so those energies are lower in a crystal that is poor in that element, and the sites are not for one equilibrium. A binding energy is that gained when an interstitial guest meets a vacancy that is already there. A solubility is the guests per host atom in equilibrium with 1 bar of each named gas, for an ideal gas and guests that don't meet. Above about −2 it only says how far the guest's activity must fall for the solution to be dilute, and any compound that the guest forms with the host would cap it. Values at a temperature count the guest's own harmonic vibrations and its equivalent places, but not the host's vibrations, expansion, melting or changes of phase, which can be worth a decade or two. A relaxation volume is the defect's swelling of the crystal at a fixed shape: the rise in the cell's pressure times its volume, over the bulk modulus for an even scaling of the perfect crystal. A free crystal's can differ much where the crystal is anisotropic or its atoms shift under pressure, and a small one even in sign. The strain energy is roughly what the even swelling would release, and hasn't been taken off.", "known_errors": "We found no sound measurement for this sort of guest and host, so these values are unchecked. In tests, a still finer mesh moved solution and binding energies by up to 0.07 eV (6%) in eight cases, harder datasets at 600 eV by up to 0.04 eV (1%) in six, and a self-consistent density moved five solution energies by up to 0.03 eV (1%). Seventeen metals' vacancies were within 3% of a second program's. The fine mesh's own correction can be 0.6 eV (20 to 60%), so the other methods, which borrow it, aren't wholly independent. The cell's size wasn't tested. Relaxation volumes come from the coarse mesh, and were up to 12% off for five interstitials, and probably about 20% for copper's vacancy, though one doubtful test gave 50%.", "host": {"name": "Ni₂Al₃", "structure": "Ni₂Al₃ type", "space_group": "P-3m1 (164)", "r²SCAN lattice constants, Å": [4.002, 4.001, 4.866], "r²SCAN bulk modulus, under a uniform stretch with no relaxation, GPa": 145, "supercell": "90 sites, about 12 Å or more from their images", "formation energy, eV per atom": {"r²SCAN": -0.65, "r²SCAN+rVV10": -0.64, "PBEsol": -0.62, "RPBE": -0.6}, "r²SCAN mean Bader charges, e": {"Ni": -2.64, "Al": 1.76}}, "forms": {"as an interstitial": {"solution energy, eV": {"from F₂ gas": {"static": {"r²SCAN": -2.6, "r²SCAN+rVV10": -2.68, "PBEsol": -2.39, "RPBE": -2.14}, "with zero-point energies": {"r²SCAN": -2.58, "r²SCAN+rVV10": -2.66, "PBEsol": -2.37, "RPBE": -2.11}}, "from HF, leaving H₂": {"static": {"r²SCAN": 0.23, "r²SCAN+rVV10": 0.14, "PBEsol": 0.41, "RPBE": 0.56}, "with zero-point energies": {"r²SCAN": 0.17, "r²SCAN+rVV10": 0.08, "PBEsol": 0.35, "RPBE": 0.51}}}, "agreement": "r²SCAN, r²SCAN+rVV10, PBEsol and RPBE put the static solution energy from F₂ gas from -2.68 to -2.14 eV, a spread of 21% of r²SCAN's value.", "log₁₀ of the solubility in this form": {"under F₂": {"100 °C": {"r²SCAN": 30.9, "r²SCAN+rVV10": 32.0, "PBEsol": 28.0, "RPBE": 24.6}, "400 °C": {"r²SCAN": 15.4, "r²SCAN+rVV10": 16.0, "PBEsol": 13.8, "RPBE": 11.9}, "800 °C": {"r²SCAN": 8.3, "r²SCAN+rVV10": 8.7, "PBEsol": 7.3, "RPBE": 6.1}}, "under HF and H₂": {"100 °C": {"r²SCAN": -6.5, "r²SCAN+rVV10": -5.3, "PBEsol": -9.1, "RPBE": -11.1}, "400 °C": {"r²SCAN": -5.5, "r²SCAN+rVV10": -4.8, "PBEsol": -6.9, "RPBE": -8.0}, "800 °C": {"r²SCAN": -4.9, "r²SCAN+rVV10": -4.5, "PBEsol": -5.8, "RPBE": -6.5}}}, "r²SCAN's lowest form": {"form": "The guest lies 1.16 Å from the nearest site, which is one of Ni. Site with no atom of its own within 0.7 Å: Ni (1.2 Å from the guest). An atom of Ni (3.2 Å from the guest) lies off the sites, or shares one.", "guest's nearest atoms' distances, Å": {"Al": [1.79, 1.85]}, "guest's Bader charge, e": -1.0, "guest's Bader volume, Å³": 11.9, "quanta of the guest's vibrations, meV": [13, 42, 57], "relaxation volume, Å³": 5.9, "strain energy of the fixed cell, eV": 0.01, "atoms around the guest (x y z from it, Å)": "Al 0.60 -0.35 -1.65; Al -1.60 0.93 -0.05; Al -1.44 -1.48 1.84; Al 0.56 1.98 1.84; Al 2.71 0.88 -0.03; Al 0.59 -2.79 -0.03; Ni -1.50 0.87 2.44; Ni -1.45 0.84 -2.52; Ni 2.64 -1.52 -0.85; Al 2.49 -1.44 1.70; Al 0.56 -0.32 3.31"}}, "at the Al vacancy": {"site": "Al has 2 kinds of site, and its lowest vacancy found is on the Wyckoff site 1a alone, and on the site 2d with the guest, so the binding energy includes that move.", "lone vacancy's formation energy, eV": {"r²SCAN": 3.21, "r²SCAN+rVV10": 3.28, "PBEsol": 3.15, "RPBE": 2.75}, "solution energy, with the making of the vacancy, eV": {"from F₂ gas": {"static": {"r²SCAN": -0.15, "r²SCAN+rVV10": -0.17, "PBEsol": -0.08, "RPBE": -0.04}, "with zero-point energies": {"r²SCAN": -0.13, "r²SCAN+rVV10": -0.15, "PBEsol": -0.06, "RPBE": -0.02}}, "from HF, leaving H₂": {"static": {"r²SCAN": 2.68, "r²SCAN+rVV10": 2.65, "PBEsol": 2.72, "RPBE": 2.66}, "with zero-point energies": {"r²SCAN": 2.62, "r²SCAN+rVV10": 2.59, "PBEsol": 2.65, "RPBE": 2.6}}}, "binding energy, eV": {"static": {"r²SCAN": 0.76, "r²SCAN+rVV10": 0.77, "PBEsol": 0.84, "RPBE": 0.65}, "with zero-point energies": {"r²SCAN": 0.76, "r²SCAN+rVV10": 0.77, "PBEsol": 0.84, "RPBE": 0.65}}, "agreement": "r²SCAN, r²SCAN+rVV10, PBEsol and RPBE put the static binding energy from 0.65 to 0.84 eV, a spread of 25% of r²SCAN's value.", "log₁₀ of the vacancies per host atom that would trap half of the guests": {"100 °C": {"r²SCAN": -11.0, "r²SCAN+rVV10": -11.2, "PBEsol": -12.1, "RPBE": -9.6}, "400 °C": {"r²SCAN": -6.4, "r²SCAN+rVV10": -6.5, "PBEsol": -7.1, "RPBE": -5.6}, "800 °C": {"r²SCAN": -4.3, "r²SCAN+rVV10": -4.4, "PBEsol": -4.7, "RPBE": -3.8}}, "in r²SCAN": {"form": "The guest lies 1.1 Å from the nearest site, which is one of Ni. Site with no atom of its own within 0.7 Å: Ni (1.1 Å from the guest). An atom of Ni (3.4 Å from the guest) stands on a site of Al.", "guest's nearest atoms' distances, Å": {"Al": [1.77, 1.9]}, "guest's Bader charge, e": -1.01, "guest's Bader volume, Å³": 12.4, "quanta of the guest's vibrations, meV": [13, 35, 57], "relaxation volume, Å³": 0.8, "strain energy of the fixed cell, eV": 0.0, "atoms around the guest (x y z from it, Å)": "Al 0.49 -0.28 -1.68; Al -1.65 0.95 -0.03; Al 0.45 1.96 1.98; Al -1.47 -1.37 1.98; Al 0.46 -2.80 -0.04; Al 2.65 1.00 -0.04; Ni -1.65 0.95 2.42; Ni -1.57 0.90 -2.51; Al 2.36 -1.36 1.90; Ni 0.45 -0.26 3.31"}}, "at the Ni vacancy": {"lone vacancy's formation energy, eV": {"r²SCAN": 2.14, "r²SCAN+rVV10": 2.15, "PBEsol": 2.06, "RPBE": 1.93}, "solution energy, with the making of the vacancy, eV": {"from F₂ gas": {"static": {"r²SCAN": -1.53, "r²SCAN+rVV10": -1.58, "PBEsol": -1.28, "RPBE": -1.13}, "with zero-point energies": {"r²SCAN": -1.51, "r²SCAN+rVV10": -1.56, "PBEsol": -1.26, "RPBE": -1.11}}, "from HF, leaving H₂": {"static": {"r²SCAN": 1.29, "r²SCAN+rVV10": 1.24, "PBEsol": 1.52, "RPBE": 1.57}, "with zero-point energies": {"r²SCAN": 1.23, "r²SCAN+rVV10": 1.18, "PBEsol": 1.46, "RPBE": 1.51}}}, "binding energy, eV": {"static": {"r²SCAN": 1.07, "r²SCAN+rVV10": 1.05, "PBEsol": 0.94, "RPBE": 0.93}, "with zero-point energies": {"r²SCAN": 1.08, "r²SCAN+rVV10": 1.05, "PBEsol": 0.95, "RPBE": 0.93}}, "agreement": "r²SCAN, r²SCAN+rVV10, PBEsol and RPBE put the static binding energy from 0.93 to 1.07 eV, a spread of 13% of r²SCAN's value.", "log₁₀ of the vacancies per host atom that would trap half of the guests": {"100 °C": {"r²SCAN": -14.9, "r²SCAN+rVV10": -14.6, "PBEsol": -13.2, "RPBE": -12.9}, "400 °C": {"r²SCAN": -8.5, "r²SCAN+rVV10": -8.3, "PBEsol": -7.5, "RPBE": -7.4}, "800 °C": {"r²SCAN": -5.5, "r²SCAN+rVV10": -5.4, "PBEsol": -4.8, "RPBE": -4.8}}, "in r²SCAN": {"form": "The guest lies 1.09 Å from the nearest site, which is one of Ni. Site with no atom of its own within 0.7 Å: Ni (1.1 Å from the guest).", "guest's nearest atoms' distances, Å": {"Al": [1.77, 1.92]}, "guest's Bader charge, e": -1.01, "guest's Bader volume, Å³": 12.3, "quanta of the guest's vibrations, meV": [16, 32, 57], "relaxation volume, Å³": 4.3, "strain energy of the fixed cell, eV": 0.01, "atoms around the guest (x y z from it, Å)": "Al -0.47 0.27 1.69; Al 1.66 -0.96 0.04; Al 1.56 1.41 -1.83; Al -0.44 -2.06 -1.83; Al -2.64 -1.01 0.05; Al -0.45 2.79 0.05; Ni 1.61 -0.93 -2.43; Ni 1.58 -0.91 2.51; Al -2.42 1.40 -1.75; Al -0.44 0.25 -3.31"}}}, "run_times": ["a perfect crystal, relaxed in r²SCAN in VASP, 4 runs (1 to 5 atoms): 50 to 690 s each on 32 vCPUs (AMD EPYC).", "a perfect crystal, relaxed in PBEsol in VASP, 3 runs (1 to 5 atoms): 27 to 239 s each on 32 vCPUs (AMD EPYC, Intel Xeon).", "a perfect crystal, relaxed in RPBE in VASP, 3 runs (1 to 5 atoms): 27 to 380 s each on 32 vCPUs (AMD EPYC).", "a perfect crystal, relaxed in r²SCAN+rVV10 in VASP, 3 runs (1 to 5 atoms): 52 to 560 s each on 32 vCPUs (AMD EPYC, Intel Xeon).", "a reference gas, relaxed in r²SCAN in VASP, with its vibrations, 3 runs (2 atoms): 197 to 355 s each on 16 vCPUs (AMD EPYC, Intel Xeon).", "a reference gas, relaxed in PBEsol in VASP, with its vibrations, 3 runs (2 atoms): 142 to 195 s each on 16 vCPUs (AMD EPYC, Intel Xeon).", "a reference gas, relaxed in RPBE in VASP, with its vibrations, 3 runs (2 atoms): 90 to 153 s each on 16 vCPUs (AMD EPYC).", "a reference gas, relaxed in r²SCAN+rVV10 in VASP, with its vibrations, 3 runs (2 atoms): 550 to 829 s each on 16 vCPUs (AMD EPYC).", "single points in r²SCAN and r²SCAN+rVV10 in VASP, with Bader charges by critic2, and r²SCAN's levels on the fine mesh, 11 runs (89 to 91 atoms): 1,713 to 5,880 s each on 32 vCPUs (AMD EPYC, Intel Xeon).", "a PBEsol single point in VASP, on the coarse mesh, 11 runs (89 to 91 atoms): 329 to 580 s each on 16 vCPUs (AMD EPYC, Intel Xeon).", "a RPBE single point in VASP, on the coarse mesh, 11 runs (89 to 91 atoms): 296 to 821 s each on 16 vCPUs (AMD EPYC, Intel Xeon).", "a search for forms and paths with the learned potential PET-MAD-S 1.6, which only proposes structures (91 atoms): 1,291 s on 8 vCPUs (Intel Xeon).", "a search for forms and paths with the learned potential PET-OMAD-S 1.0, which only proposes structures (91 atoms): 1,558 s on 8 vCPUs (AMD EPYC).", "the choice of the next runs, with any further paths from the learned potential PET-MAD-S 1.6, 12 runs: 3 to 598 s each on 4 vCPUs (AMD EPYC, Intel Xeon).", "a r²SCAN single point in VASP, to screen a proposed structure, 107 runs (89 to 91 atoms): 351 to 1,393 s each on 16 vCPUs (AMD EPYC, Intel Xeon).", "a r²SCAN relaxation in VASP, with the guest's force constants, 7 runs (90 to 91 atoms): 1,161 to 3,096 s each on 32 vCPUs (AMD EPYC, Intel Xeon).", "a r²SCAN search for a saddle in VASP, with the guest's force constants and a descent to its ends, 11 runs (91 atoms): 953 to 6,751 s each on 32 vCPUs (AMD EPYC, Intel Xeon).", "a r²SCAN search for a saddle in VASP, from an elastic band, with the guest's force constants and a descent to its ends (91 atoms): 2,645 s on 32 vCPUs (AMD EPYC).", "PBEsol single points in VASP, with and without spin, 4 runs (90 to 91 atoms): 805 to 1,351 s each on 16 vCPUs (AMD EPYC, Intel Xeon).", "a search for single sites' forms with the learned potential PET-MAD-S 1.6, which only proposes structures, 2 runs (89 atoms): 272 to 618 s each on 4 vCPUs (AMD EPYC).", "a search for single sites' forms with the learned potential PET-OMat-S 1.0, which only proposes structures, 2 runs (89 atoms): 242 to 351 s each on 4 vCPUs (AMD EPYC).", "a r²SCAN relaxation in VASP, 5 runs (89 atoms): 475 to 718 s each on 32 vCPUs (AMD EPYC, Intel Xeon).", "a search for the guest's forms at a vacancy with the learned potential PET-MAD-S 1.6, which only proposes structures, 4 runs (90 atoms): 442 to 891 s each on 8 vCPUs (AMD EPYC, Intel Xeon).", "a search for the guest's forms at a vacancy with the learned potential PET-OMAD-S 1.0, which only proposes structures, 2 runs (90 atoms): 165 to 171 s each on 8 vCPUs (AMD EPYC, Intel Xeon)."]}